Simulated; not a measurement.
{"capacitor": "A film of wurtzite AlN (0001), 8 cation planes thick, at the polar bulk's lattice, between Ir(111) electrodes", "model": "It's a periodic stack at 0 K, which starts as one domain with abrupt, coherent interfaces, though the search may move their outermost anions. One slab of the electrode joins the film's top to the next image's bottom, which shorts the capacitor. The cell's area is 25.0 Å², each plane has 3 of the film's cations, and the electrodes are strained onto it. Unless a change is named, the film starts stoichiometric, in whole bilayers. Polarisation is counted from the flat, layered form's, so it points to the metal-polar face.", "method": "Plane-wave PAW DFT in VASP 6.6.1 at 520 eV, with 6 irreducible k-points, Gaussian smearing of 0.15 eV and no spin. For each face the learned potential PET-MAD proposed structures, from a basin-hopping search of the registry and the outermost atoms' places, at one orientation of the electrode. Where it found several low ones, they were ranked by three DFT steps each, in a film of 6 cation planes whose middle was held as in the bulk. The whole stack's atoms and its third cell vector were then relaxed in r²SCAN+rVV10, with PET-MAD proposing the steps. Every other method is a single point on that structure. A barrier is the distance from the Fermi level to the film's band edge, extrapolated to its outermost cations along the straight line of the electrostatic potential at its middle's atoms, whose slope is the field. In a polar (001) fluorite that line is fitted with a tail from each face, which falls to 31% a plane, so its field is the one that the middle would have without the faces' distortions. r²SCAN+rVV10's edges are those of a crystal that repeats the film's middle, on a Γ-centred mesh and without spin–orbit coupling. Each other method's edges are those, moved by its difference from r²SCAN+rVV10 in the bulk. r²SCAN+rVV10, PBEsol, LDA and RPBE, whose gaps are too small, are each self-consistent in the whole stack, as is TASK, whose gap is wider. The values with HSE06's edges keep r²SCAN+rVV10's potential and Fermi level in the stack. Here HSE06 is also self-consistent in the whole stack, electrode included, on a coarser mesh of 2 irreducible k-points. Its difference from r²SCAN+rVV10 on that mesh is added to r²SCAN+rVV10's values on the usual one. A hybrid isn't reliable in metals, so neither HSE06 value is a reference for the other.", "known_errors": "These ideal interfaces miss our marks against measured ones, which are rough, oxidised and full of defects. Our 52 barriers with HSE06's edges are a mean of 0.6 eV (28%) off, counting three that we couldn't calculate as wholly wrong, and their changes between electrodes 0.47 eV (94%), with 71% of signs right. In GaN the Fermi level always came out too near the valence band, by up to 1.2 eV. In our own tests, HSE06 in the whole stack differed from its edges alone by a mean of 0.15 eV, and by up to 0.7 (25%). An electrode twice as thick moved two stacks' barriers by up to 0.07 eV (3%), and Quantum ESPRESSO matched VASP's PBEsol barriers to a mean of 0.01 eV (under 1%). Faces of nearly the same energy can have very different barriers, and the search can miss a lower one. Between HfO₂, Hf₀.₅Zr₀.₅O₂ and ZrO₂ on one electrode, beyond the usual shift between those films, 30% of the barriers differed by over 0.25 eV (14% of their mean), and the worst by 2.5 eV, which can reverse the change on switching. So such a difference may come from the face that was found, and not from the film or electrode.", "numerical_checks": "The relaxation took 6 DFT points, and left a largest force of 0.018 eV/Å. A single point with spin ended with no moment over 0.05 µB. A finer k-mesh moves PBEsol's barriers by up to 0.020 eV (0.5% of its gap), and the voltage across the film from 0.197 to 0.214 V (by 9%).", "the_film's_bulk": {"lattice": "stress-free", "atoms_in_its_cell": 4, "that_cell's_r²SCAN+rVV10_edges_A": [3.101, 3.101, 4.968], "angles_deg": [90.0, 90.0, 120.0], "gaps_eV": {"r²SCAN+rVV10": 4.93, "PBEsol": 4.22, "LDA": 4.32, "RPBE": 4.34, "TASK": 6.01, "HSE06": 5.67}, "the_polar_phase's_r²SCAN+rVV10_polarisation_across_the_film_uC_per_cm2": 135.2, "its_PBEsol_optical_permittivity": 4.7}, "the_electrodes": {"crystal": "fcc Ir", "face": "Ir(111)", "r²SCAN+rVV10_bulk_a_b_c_A": [3.847, 3.847, 3.847], "principal_strains_to_fit_the_film_percent": [-1.3, -1.3], "atomic_planes": 5, "atoms_in_its_first_plane": {"Ir": 4}}, "outcome_polarised_upwards": "It stays polar, with 100% of the bulk's polarisation across its middle.", "barriers_at_the_bottom_and_top_eV": {"HSE06's edges on r²SCAN+rVV10's line-up": {"for_electrons": [3.33, 3.53], "for_holes": [2.34, 2.15]}, "r²SCAN+rVV10": {"for_electrons": [3.24, 3.44], "for_holes": [1.69, 1.5]}, "PBEsol": {"for_electrons": [2.7, 2.9], "for_holes": [1.53, 1.33]}, "LDA": {"for_electrons": [2.8, 2.98], "for_holes": [1.52, 1.34]}, "RPBE": {"for_electrons": [2.78, 2.99], "for_holes": [1.57, 1.35]}, "TASK": {"for_electrons": [4.12, 4.33], "for_holes": [1.89, 1.68]}, "HSE06 in the whole stack": {"for_electrons": [3.65, 3.85], "for_holes": [2.02, 1.83]}}, "upward_field_in_the_film_MV_per_cm": {"r²SCAN+rVV10": 1.1, "PBEsol": 1.1, "LDA": 1.0, "RPBE": 1.2, "TASK": 1.2, "HSE06 in the whole stack": 1.1}, "barriers_on_the_coarser_mesh_eV": {"r²SCAN+rVV10": {"for_electrons": [3.26, 3.54], "for_holes": [1.67, 1.39]}, "HSE06": {"for_electrons": [3.67, 3.96], "for_holes": [2.0, 1.72]}}, "run_times": ["r²SCAN+rVV10 relaxation of the film's bulk crystal in VASP (4 atoms): 126 s on 32 vCPUs (AMD EPYC).", "r²SCAN+rVV10, PBEsol, LDA, RPBE, TASK band edges of the film's bulk crystal in VASP (4 atoms): 22 s on 32 vCPUs (AMD EPYC).", "HSE06 band edges of the film's bulk crystal in VASP (4 atoms): 49 s on 32 vCPUs (AMD EPYC).", "r²SCAN+rVV10 Berry phases and PBEsol optical permittivity of the film's bulk crystal in VASP (4 atoms): 206 s on 32 vCPUs (Intel Xeon).", "r²SCAN+rVV10 relaxation of an electrode's bulk crystal in VASP (4 atoms): 359 s on 16 vCPUs (AMD EPYC).", "search for an interface's structure with the learned potential PET-MAD, 2 runs (44 atoms): 180 to 213 s each on 32 vCPUs (Intel Xeon).", "first relaxation of a capacitor with the learned potential PET-MAD, 5 runs (56 to 68 atoms): 10 to 21 s each on 8 vCPUs (AMD EPYC, Intel Xeon).", "r²SCAN+rVV10 relaxation of a capacitor in VASP, with steps from PET-MAD, 5 runs (56 to 68 atoms): 524 to 1,476 s each on 32 vCPUs (AMD EPYC).", "r²SCAN+rVV10 single point of a capacitor in VASP, with Bader charges by critic2 (68 atoms): 298 s on 32 vCPUs (AMD EPYC).", "PBEsol, LDA, RPBE single points of a capacitor in VASP (68 atoms): 235 s on 32 vCPUs (AMD EPYC).", "PBEsol single point of a capacitor in VASP (68 atoms): 308 s on 32 vCPUs (AMD EPYC).", "r²SCAN+rVV10 single point of a capacitor with spin in VASP (68 atoms): 544 s on 32 vCPUs (AMD EPYC).", "TASK single point of a capacitor in VASP (68 atoms): 307 s on 32 vCPUs (AMD EPYC).", "r²SCAN+rVV10 band edges and Berry phase of a crystal that repeats the film's middle in VASP (4 atoms): 51 s on 32 vCPUs (AMD EPYC).", "r²SCAN+rVV10, HSE06 single points of a capacitor in VASP (68 atoms): 3,961 s on 32 vCPUs (AMD EPYC)."]}